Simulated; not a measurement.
{"formula": "Y5PTe4", "space_group": "I4/mmm", "property": "plasma frequency and Fermi velocity", "method": {"name": "r²SCAN+rVV10", "program": "The DFT code and BoltzTraP2 26.3.1", "known_error": "In our tests on 28 metals, its plasma frequencies missed the measured ones by 13% in the median and were mostly too high, most of all in the magnets Fe and FeSn, at 1.7 and 2.6 times the measured."}, "notes": ["BoltzTraP2 interpolated the bands from 198 irreducible k-points. The sums over the Fermi surface are at 300 K, without spin–orbit coupling. The plasma frequency is Drude's, unscreened. All electrons are taken to have one mean free path λ, which isn't calculated. Correlations that make electrons heavier are left out."], "structure": {"cell": {"a": 4.217, "c": 31.157}, "sites": [["Y", "2a", 0, 0, 0], ["Y", "4e", 0, 0, 0.211], ["Y", "4e", 0, 0, 0.4143], ["P", "2b", 0, 0, 0.5], ["Te", "4e", 0, 0, 0.102], ["Te", "4e", 0, 0, 0.3098]], "relaxed_in": "r²SCAN+rVV10", "starting_structure": "a guess, made by putting other elements into a known structure and scaling its cell"}, "values": {"plasma_frequency_eV": 3.75, "rms_fermi_velocity_1e5_m_per_s": 6.06, "resistivity_times_mean_free_path_1e-16_ohm_m2": 22.1, "lowest_plasma_frequency_eV": 1.47, "highest_plasma_frequency_eV": 4.47, "resistivity_times_mean_free_path_along_best_axis_1e-16_ohm_m2": 15.9, "resistivity_times_mean_free_path_along_worst_axis_1e-16_ohm_m2": 103}, "ground_state": {"method": "r²SCAN+rVV10", "program": "dft", "energy_above_hull_meV_per_atom": 47, "magnetic_order": "none"}, "notes_on_the_results": {"notes": ["The plasma frequency is 4.47 eV in the ab plane and 1.47 along c, with a root mean square of 3.75. On their own k-mesh, these sums have 0.40 states per eV and atom at the Fermi level.", "The resistivity times λ is 15.9 × 10⁻¹⁶ Ω m² in the ab plane and 103 along c, with a harmonic mean of 22.1."]}, "run_times": {"this_property": ["r²SCAN+rVV10 single point with band energies, 5 runs (10 atoms, 200 k-points): from 5 s (bands at 35 k-points) to 17 s (bands at 320 k-points) on 16 vCPUs (AMD EPYC), summing to 66 s.", "BoltzTraP2, band interpolation and Boltzmann transport, 3 runs (10 atoms, 7 bands): from 4 s (35 irreducible k-points) to 5 s (198 irreducible k-points) on 4 vCPUs (AMD EPYC), summing to 14 s.", "Together these used 19 vCPU-minutes."]}}